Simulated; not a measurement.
{"material": "C2/m BiSe₂(100) on P-3m1 CaMg₂Bi₂(0001)", "family": "junctions of semiconductors and insulators", "design": {"substrate": "CaMg2Bi2", "film": "BiSe2", "fit": 1}, "method": "One abrupt interface between two stoichiometric slabs in vacuum, at 0 K, with the film strained to the substrate. Indices are on the axes of each space group's standard setting. Each crystal was relaxed beforehand in r²SCAN+rVV10 in VASP. The learned potential PET-MAD ranked its faces and endings, and with D3 chose the arrangement, and but for magnetic metals and some other magnets set the film's thinning and inner displacements and each slab's far face, which DFT holds as they are. r²SCAN+rVV10 in our DFT code (PAW, 480 eV, dipole correction) relaxed up to 6 Å on each side of the interface, and the same atoms of each slab alone, for up to three pairs of endings. The values are those of the pair with the highest work of separation less the cost of its two cuts, which is the potential's less what the bare slabs gain in DFT. That pair's bare film is then compared, by its shape, with a table, made once beforehand, of the substrates that this library's calculations relaxed for the same cut of its face. Here the most like of them lies clearly above the lowest in a cell that tiles this one, of those with no more paired anions. So the film is also started from that lowest slab, strained to fit, and relaxed and run in the same way as the search's. It ends 0.07 J/m² lower, so the work of separation, the film's bare levels and the dipole are that film's. The field that carries the film's band edges to the interface in the joined cell is still fitted with the search's own film. Band edges are those of the unstrained bulk crystals in HSE06, plus any spin–orbit shift, lined up by the atoms' potentials in each slab's middle, and followed to the interface along any field there. The spin–orbit shifts of CaMg₂Bi₂ and BiSe₂ are HSE06's own, on that build. They're how far the whole zone's edges move, against the mean potential, when the coupling is turned on.", "check_against_measurements": {"summary": "The valence offsets were compared with published measurements on 103 pairs, whatever face was measured, and the conduction offsets on 40, many of them derived from measured gaps. They were 0.91 and 0.93 eV off (root mean square). Half of the valence offsets were within 0.38 eV, but 19 missed by over 1 eV, and the worst by 3.9 eV. Sorted afterwards, those with a face that is said to be made neutral by a partly filled plane, or with a warning of a field, did no better than predicting no change, and those with a gap of over 6 eV were about 1.2 eV off. The work and the dipole are unchecked. About a fifth of the library was added after this comparison: most of its magnets, ordered alloys and semimetals, every crystal of over 24 atoms, and those with Pr, Nd or a noble gas.", "properties": {"valence offset": {"bar": "missed, with a mean error in a change of 0.92 eV, against a bar of 0.35 and 1.76 for predicting no change", "least_change_taken_as_resolved": "0.95 eV"}, "conduction offset": {"bar": "missed, with a mean error in a change of 0.70 eV, against a bar of 0.35 and 1.42 for predicting no change", "least_change_taken_as_resolved": "0.95 eV"}}}, "known_limit": "Our DFT code often warns that a k-mesh, which is shifted off Γ, lacks the crystal's symmetry. For 107 bulk crystals with that warning, the HSE06 gaps were within 0.1 eV of VASP's. Its effect on the slabs is untested.", "warnings": ["Nothing tests how far the two crystals would react in time, or whether this interface could be grown. Other faces, endings or oxygen contents can give very different values."], "caution": "Some of these results are doubtful; see the notes after them.", "substrate": {"formula": "CaMg2Bi2", "space_group": "P-3m1", "lattice_lengths_A": [4.734, 4.734, 7.651], "face": "(0001)", "cells_in_the_ending": 1, "outer_planes_before_relaxing": "Mg, Bi at 1.0 Å, Ca at 2.8 Å", "on_the_relaxed_bare_face": "each element's outermost atom lies at a depth of 0.0 Å for Mg, 0.6 Å for Bi and 2.6 Å for Ca", "hse06_gap_eV": 0.5, "r2scan_rvv10_gap_without_spin_orbit_coupling_eV": 1.05, "spin_orbit_coupling_included": true, "bare_ionisation_energy_eV": 3.22, "bare_electron_affinity_eV": 2.72}, "film": {"formula": "BiSe2", "space_group": "C2/m", "lattice_lengths_A": [16.756, 4.162, 12.138], "face": "(100)", "cells_in_the_ending": 1, "outer_planes_before_relaxing": "BiSe, Se at 0.7 Å, Bi at 1.3 Å, Se at 1.7 Å", "on_the_relaxed_bare_face": "each element's outermost atom lies at a depth of 0.0 Å for Se and 1.0 Å for Bi", "note": "The lattice lengths are the unstrained crystal's, and the bare levels the strained film's.", "hse06_gap_eV": 0.7, "r2scan_rvv10_gap_without_spin_orbit_coupling_eV": 1.05, "spin_orbit_coupling_included": true, "bare_ionisation_energy_eV": 5.61, "bare_electron_affinity_eV": 4.9}, "fit": "2 cells of BiSe₂(100) on 5 of CaMg₂Bi₂(0001), with [010] along [1-100], in 97.0 Å² and 171 atoms; the film is strained by −1.5% and −2.5% in the plane and +1.5% along its normal", "values": {"valence_offset_eV": null, "conduction_offset_eV": null, "work_of_separation_J_per_m2": 0.72, "shortest_distance_across_A": 2.53, "interface_dipole_eV": null, "alignment": null}, "standard_errors": {}, "definitions": {"valence_offset_eV": "The film's valence edge less the substrate's.", "conduction_offset_eV": "The film's conduction edge less the substrate's.", "work_of_separation_J_per_m2": "The energy to part the interface into two relaxed slabs, with the film still strained.", "shortest_distance_across_A": "The shortest distance between an atom of the substrate and one of the film.", "interface_dipole_eV": "How far joining raises the film's levels against the substrate's, from where a common vacuum level puts them."}, "search": ["the learned potential PET-MAD, with D3's dispersion, relaxed 32 placings, and has a work of separation of 0.84 J/m² for this one, against its own bare slabs", "CaMg₂Bi₂ ends, before relaxing and in one cell of its face, in Mg, Bi at 1.0 Å, Ca at 2.8 Å", "BiSe₂ ends, before relaxing and in one cell of its face, in BiSe, Se at 0.7 Å, Bi at 1.3 Å, Se at 1.7 Å"], "other_endings": [], "bonding": "shortest distance across 2.53 Å (Se–Mg, the film's atom first); contacts within 1.17 times their covalent radii and 0.7 Å of both atoms' shortest: Se–Mg 7.2 per nm² at 2.53–2.72 Å, Se–Bi 1.0 per nm² at 2.78 Å, Bi–Bi 1.0 per nm² at 3.03 Å, Bi–Mg 1.0 per nm² at 3.17 Å", "structure": {"cell_A": [[0.0, 8.2, 0.0], [-11.835, -4.1, 0.0], [0.0, 0.0, 64.0]], "symbols": "Mg Bi Ca Bi Mg Mg Bi Ca Bi Mg Mg Bi Ca Bi Mg Mg Bi Ca Bi Mg Mg Bi Ca Bi Mg Mg Bi Ca Bi Mg Mg Bi Ca Bi Mg Mg Bi Ca Bi Mg Mg Bi Ca Bi Mg Mg Bi Ca Bi Mg Mg Bi Ca Bi Mg Mg Bi Ca Bi Mg Mg Bi Ca Bi Mg Mg Bi Ca Bi Mg Mg Bi Ca Bi Mg Se Bi Se Bi Se Se Se Se Bi Se Bi Se Se Bi Se Bi Se Se Se Se Bi Se Bi Se Se Bi Se Bi Se Se Se Se Bi Se Bi Se Se Bi Se Bi Se Se Se Se Bi Se Bi Se Se Bi Se Bi Se Se Se Se Bi Se Bi Se Se Bi Se Bi Se Se Se Se Bi Se Bi Se Se Bi Se Bi Se Se Se Se Bi Se Bi Se Se Bi Se Bi Se Se Se Se Bi Se Bi Se", "substrate_atoms": 75, "positions_from_the_learned_potential_A": [[-7.1, 1.37, 7.53], [-9.47, 2.74, 8.15], [-9.46, 0.0, 10.12], [-7.1, 1.37, 11.98], [-9.47, 2.73, 12.98], [-7.1, 1.37, 14.94], [-9.47, 2.73, 15.94], [-9.47, -0.0, 17.78], [-7.1, 1.37, 19.63], [-9.47, 2.73, 20.63], [-7.1, 1.37, 22.59], [-9.48, 2.74, 23.56], [-9.32, 0.03, 25.39], [-6.99, 1.38, 27.39], [-9.45, 2.73, 27.94], [-2.37, 1.37, 7.53], [-4.73, 2.74, 8.15], [-4.73, 0.0, 10.12], [-2.37, 1.37, 11.98], [-4.73, 2.73, 12.98], [-2.37, 1.37, 14.94], [-4.73, 2.73, 15.94], [-4.73, -0.0, 17.78], [-2.37, 1.37, 19.63], [-4.73, 2.73, 20.63], [-2.37, 1.37, 22.59], [-4.72, 2.72, 23.58], [-4.68, 0.06, 25.6], [-2.24, 1.41, 27.55], [-4.67, 2.61, 28.84], [-4.74, 5.47, 7.53], [-7.1, -1.36, 8.15], [-7.1, 4.1, 10.12], [-4.73, 5.47, 11.98], [-7.1, -1.37, 12.98], [-4.73, 5.47, 14.94], [-7.1, -1.37, 15.94], [-7.1, 4.1, 17.78], [-4.73, 5.47, 19.63], [-7.1, -1.37, 20.63], [-4.73, 5.47, 22.59], [-7.06, -1.37, 23.56], [-7.04, 3.99, 25.46], [-5.01, 5.54, 27.39], [-7.49, -1.31, 28.31], [-9.47, -2.73, 7.53], [-11.83, -1.36, 8.15], [-11.83, 4.1, 10.12], [-9.47, -2.73, 11.98], [-11.84, -1.37, 12.98], [-9.47, -2.73, 14.94], [-11.84, -1.37, 15.94], [0.0, 0.0, 17.78], [-9.47, -2.73, 19.63], [-11.84, -1.37, 20.63], [-9.47, -2.73, 22.59], [-0.02, 2.76, 23.57], [-0.13, 0.06, 25.41], [-9.47, -2.8, 26.8], [-11.5, -1.3, 28.14], [-0.0, 5.47, 7.53], [-2.37, 6.84, 8.15], [-2.36, 4.1, 10.12], [-11.84, 1.37, 11.98], [-2.37, 6.83, 12.98], [-11.84, 1.37, 14.94], [-2.37, 6.83, 15.94], [-2.37, 4.1, 17.78], [-11.84, 1.37, 19.63], [-2.37, 6.83, 20.63], [-11.84, 1.37, 22.59], [-2.39, 6.82, 23.59], [-2.56, 4.1, 25.61], [-0.05, 5.43, 26.99], [-3.51, -0.9, 29.1], [-0.01, 0.88, 56.47], [-8.23, -0.56, 55.73], [-5.91, -1.49, 55.24], [-0.62, 7.01, 54.66], [-2.77, 0.88, 54.53], [-8.42, -2.59, 53.83], [-10.56, 0.89, 52.82], [-3.72, 5.0, 52.36], [-5.73, -1.15, 51.95], [-1.05, 7.11, 51.22], [-10.2, -1.15, 50.68], [-7.41, 5.01, 50.48], [-4.46, -1.11, 49.48], [-1.67, 0.95, 49.28], [-10.85, -3.19, 48.7], [-6.06, 5.02, 48.09], [-8.11, -1.1, 47.74], [-1.42, 7.07, 47.09], [-3.58, -1.13, 46.11], [-8.72, -1.15, 45.46], [-10.78, -3.18, 45.11], [-5.99, 0.94, 44.5], [-3.33, 5.0, 43.92], [-0.54, 2.96, 43.72], [-9.42, -3.16, 42.72], [-6.63, -1.1, 42.52], [-3.97, -1.14, 41.95], [-11.02, -1.13, 41.33], [-1.24, 0.95, 40.99], [-6.38, 5.02, 40.34], [-8.54, 0.92, 39.35], [-1.85, 5.0, 38.71], [-3.9, -1.13, 38.36], [-10.95, -1.11, 37.74], [-8.29, -1.15, 37.17], [-5.5, 5.01, 36.97], [-2.55, 7.09, 35.97], [-11.59, 0.95, 35.77], [-8.92, 4.99, 35.22], [-4.15, 4.98, 34.57], [-6.2, -1.13, 34.25], [-11.45, -1.2, 33.45], [-1.77, 7.53, 32.66], [-7.24, -1.03, 32.14], [-9.4, -2.87, 32.27], [-4.27, 0.81, 30.91], [-0.9, 5.76, 29.88], [-9.58, -1.01, 30.02], [-0.01, 4.98, 56.47], [-8.23, 3.54, 55.73], [-5.91, 2.61, 55.24], [-0.62, 2.91, 54.66], [-2.77, 4.98, 54.53], [-8.42, 1.51, 53.83], [-10.56, -3.21, 52.82], [-3.72, 0.9, 52.36], [-5.73, 2.95, 51.95], [-1.05, 3.02, 51.22], [-10.2, 2.95, 50.68], [-7.41, 0.91, 50.48], [-4.46, 2.99, 49.48], [-1.67, 5.05, 49.28], [-10.85, 0.91, 48.7], [-6.06, 0.92, 48.09], [-8.11, 3.0, 47.74], [-1.42, 2.97, 47.09], [-3.58, 2.97, 46.11], [-8.72, 2.95, 45.46], [-10.78, 0.92, 45.11], [-5.99, 5.04, 44.5], [-3.33, 0.9, 43.92], [-0.54, 7.06, 43.72], [-9.42, 0.94, 42.72], [-6.63, 3.0, 42.52], [-3.97, 2.96, 41.95], [-11.02, 2.97, 41.33], [-1.24, 5.05, 40.99], [-6.38, 0.92, 40.34], [-8.54, 5.02, 39.35], [-1.85, 0.9, 38.71], [-3.9, 2.97, 38.36], [-10.95, 2.99, 37.74], [-8.29, 2.95, 37.17], [-5.5, 0.91, 36.97], [-2.55, 2.99, 35.97], [-11.59, -3.15, 35.77], [-8.94, 0.97, 35.19], [-4.18, 0.9, 34.55], [-6.24, 2.97, 34.11], [-11.48, 3.03, 33.61], [-2.43, 3.98, 32.15], [-7.29, 3.03, 31.99], [-9.42, 1.04, 32.11], [-3.85, 4.75, 30.18], [-1.69, 1.62, 30.97], [-10.32, 3.12, 30.3]], "relaxed_positions_A": [[-7.1, 1.37, 7.53], [-9.47, 2.74, 8.15], [-9.46, 0.0, 10.12], [-7.1, 1.37, 11.98], [-9.47, 2.73, 12.98], [-7.1, 1.37, 14.94], [-9.47, 2.73, 15.94], [-9.47, 0.0, 17.78], [-7.1, 1.37, 19.63], [-9.47, 2.73, 20.63], [-7.1, 1.37, 22.59], [-9.49, 2.74, 23.57], [-9.34, 0.05, 25.39], [-7.01, 1.44, 27.45], [-9.51, 2.72, 28.0], [-2.37, 1.37, 7.53], [-4.73, 2.74, 8.15], [-4.73, 0.0, 10.12], [-2.37, 1.37, 11.98], [-4.73, 2.73, 12.98], [-2.37, 1.37, 14.94], [-4.73, 2.73, 15.94], [-4.73, 0.0, 17.78], [-2.37, 1.37, 19.63], [-4.73, 2.73, 20.63], [-2.37, 1.37, 22.59], [-4.73, 2.74, 23.55], [-4.66, 0.2, 25.55], [-2.27, 1.45, 27.51], [-4.68, 2.48, 28.98], [-4.74, 5.47, 7.53], [-7.1, -1.36, 8.15], [-7.1, 4.1, 10.12], [-4.73, 5.47, 11.98], [-7.1, -1.37, 12.98], [-4.73, 5.47, 14.94], [-7.1, -1.37, 15.94], [-7.1, 4.1, 17.78], [-4.73, 5.47, 19.63], [-7.1, -1.37, 20.63], [-4.73, 5.47, 22.59], [-7.05, -1.38, 23.61], [-7.09, 3.95, 25.41], [-5.02, 5.64, 27.19], [-7.51, -1.26, 28.3], [-9.47, -2.73, 7.53], [-11.83, -1.36, 8.15], [-11.83, 4.1, 10.12], [-9.47, -2.73, 11.98], [-11.84, -1.37, 12.98], [-9.47, -2.73, 14.94], [-11.84, -1.37, 15.94], [0.0, 0.0, 17.78], [-9.47, -2.73, 19.63], [-11.84, -1.37, 20.63], [-9.47, -2.73, 22.59], [-0.01, 2.75, 23.59], [-0.17, 0.04, 25.43], [-9.5, -2.8, 26.84], [-11.56, -1.37, 28.24], [-0.0, 5.47, 7.53], [-2.37, 6.84, 8.15], [-2.36, 4.1, 10.12], [-11.84, 1.37, 11.98], [-2.37, 6.83, 12.98], [-11.84, 1.37, 14.94], [-2.37, 6.83, 15.94], [-2.37, 4.1, 17.78], [-11.84, 1.37, 19.63], [-2.37, 6.83, 20.63], [-11.84, 1.37, 22.59], [-2.4, 6.82, 23.6], [-2.53, 4.08, 25.5], [-0.09, 5.38, 27.06], [-3.49, -0.77, 29.05], [-0.0, 0.82, 56.51], [-8.23, -0.62, 55.78], [-5.9, -1.55, 55.28], [-0.61, 6.95, 54.71], [-2.76, 0.83, 54.58], [-8.41, -2.64, 53.88], [-10.55, 0.83, 52.87], [-3.71, 4.95, 52.4], [-5.72, -1.21, 52.0], [-1.04, 7.06, 51.26], [-10.2, -1.21, 50.72], [-7.4, 4.96, 50.52], [-4.45, -1.17, 49.52], [-1.66, 0.89, 49.32], [-10.84, -3.25, 48.74], [-6.05, 4.96, 48.13], [-8.1, -1.16, 47.78], [-1.41, 7.01, 47.14], [-3.57, -1.18, 46.15], [-8.72, -1.21, 45.51], [-10.77, -3.24, 45.16], [-5.98, 0.89, 44.54], [-3.32, 4.94, 43.97], [-0.53, 2.91, 43.77], [-9.42, -3.22, 42.77], [-6.62, -1.16, 42.57], [-3.97, -1.2, 41.99], [-11.01, -1.19, 41.38], [-1.23, 0.89, 41.03], [-6.38, 4.96, 40.38], [-8.53, 0.87, 39.39], [-1.84, 4.94, 38.75], [-3.89, -1.19, 38.4], [-10.94, -1.16, 37.79], [-8.29, -1.21, 37.21], [-5.49, 4.96, 37.01], [-2.54, 7.03, 36.01], [-11.58, 0.89, 35.81], [-8.89, 4.94, 35.29], [-4.12, 4.91, 34.59], [-6.18, -1.18, 34.28], [-11.37, -1.33, 33.46], [-1.73, 7.56, 32.7], [-7.16, -1.03, 32.14], [-9.33, -2.83, 32.28], [-4.18, 0.8, 30.98], [-0.96, 5.73, 29.94], [-9.57, -1.0, 30.05], [-0.0, 4.92, 56.51], [-8.23, 3.48, 55.78], [-5.9, 2.55, 55.28], [-0.61, 2.85, 54.71], [-2.76, 4.93, 54.58], [-8.41, 1.46, 53.88], [-10.55, -3.27, 52.87], [-3.71, 0.85, 52.4], [-5.72, 2.89, 52.0], [-1.04, 2.96, 51.26], [-10.2, 2.89, 50.72], [-7.4, 0.86, 50.52], [-4.45, 2.93, 49.52], [-1.66, 4.99, 49.32], [-10.84, 0.85, 48.74], [-6.05, 0.86, 48.13], [-8.1, 2.94, 47.78], [-1.41, 2.91, 47.14], [-3.57, 2.92, 46.15], [-8.72, 2.89, 45.51], [-10.77, 0.86, 45.16], [-5.98, 4.99, 44.54], [-3.32, 0.84, 43.97], [-0.53, 7.01, 43.77], [-9.42, 0.88, 42.77], [-6.62, 2.94, 42.57], [-3.97, 2.9, 41.99], [-11.01, 2.91, 41.38], [-1.23, 4.99, 41.03], [-6.38, 0.86, 40.38], [-8.53, 4.97, 39.39], [-1.84, 0.84, 38.75], [-3.89, 2.91, 38.4], [-10.94, 2.94, 37.79], [-8.29, 2.89, 37.21], [-5.49, 0.86, 37.01], [-2.54, 2.93, 36.01], [-11.58, -3.21, 35.81], [-8.92, 0.9, 35.24], [-4.17, 0.85, 34.58], [-6.23, 2.9, 34.13], [-11.46, 2.97, 33.67], [-2.52, 4.1, 32.23], [-7.18, 2.97, 31.96], [-9.32, 1.08, 32.12], [-4.09, 4.93, 29.71], [-1.61, 1.79, 31.22], [-10.38, 3.1, 30.35]], "largest_force_eV_per_A": 0.07}, "notes_on_the_results": {"warnings": ["Alone, the slab of BiSe₂ has states deep in its gap, as a face that isn't fully reconstructed does. Its bare levels, the dipole and the work may therefore be far from a real surface's, and so may the line-up where the crystals hardly bond.", "The joined cell has next to no gap in r²SCAN, so the offsets depend on how the states there are filled.", "The joined cell has rearranged, moving an atom of Mg in CaMg₂Bi₂ by 1.5 Å and an atom of Se in BiSe₂ by 1.5 Å, and another search could end elsewhere.", "Alone, the slab of BiSe₂ has rearranged, moving an atom of Bi by 3.8 Å. Its bare levels are that slab's, and the work is measured against it.", "The joined cell is the search's own, and wasn't started again from the lower bare film, so it may not be the lowest. A lower one would have a higher work, and could have another line-up and dipole.", "The comparison with measurements had each search's own bare slabs and joined cell, so it doesn't test a work that is found this way.", "The comparison with measurements had no search of the whole zone, and took every spin–orbit shift from r²SCAN, so it doesn't test how the edges of CaMg₂Bi₂ and BiSe₂ are found here."], "why_null": "Values of valence_offset_eV, conduction_offset_eV, interface_dipole_eV and alignment that aren't known to be sound are left out."}, "run_times": ["structure search with the learned potential PET-MAD and D3 (171 atoms): 281 s on 16 vCPUs (AMD EPYC).", "r²SCAN+rVV10 potentials and edges of a bulk crystal in our DFT code, 2 runs (5 to 12 atoms): 5 to 14 s each on 16 vCPUs (AMD EPYC).", "HSE06 band edges of a bulk crystal in our DFT code, 2 runs (5 to 12 atoms): 15 s each on 16 vCPUs (AMD EPYC).", "r²SCAN+rVV10 relaxation of a slab in our DFT code, 3 runs (75 to 171 atoms): 42 to 1,621 s each on 16 vCPUs (AMD EPYC, Intel Xeon).", "r²SCAN+rVV10 single point of a slab in our DFT code, 3 runs (75 to 171 atoms): 54 to 675 s each on 16 vCPUs (AMD EPYC, Intel Xeon).", "r²SCAN+rVV10 relaxation of the film that starts from the table's slab in our DFT code (96 atoms): 173 s on 16 vCPUs (Intel Xeon).", "r²SCAN+rVV10 single point of the film that starts from the table's slab in our DFT code (96 atoms): 171 s on 16 vCPUs (Intel Xeon).", "HSE06 band edges of CaMg₂Bi₂, at listed points and over the zone, in our DFT code (5 atoms): 13 s on 16 vCPUs (AMD EPYC).", "HSE06 band edges of CaMg₂Bi₂ over the zone, without and with spin–orbit coupling, each started from r²SCAN, in our DFT code (5 atoms): 109 s on 16 vCPUs (Intel Xeon).", "HSE06 band edges of BiSe₂, at listed points and over the zone, in our DFT code (12 atoms): 23 s on 16 vCPUs (AMD EPYC).", "HSE06 band edges of BiSe₂ over the zone, without and with spin–orbit coupling, each started from r²SCAN, in our DFT code (12 atoms): 514 s on 16 vCPUs (Intel Xeon)."]}